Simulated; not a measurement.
{"formula": "Mg2PdO4", "space_group": "Cmmm", "property": "infrared spectrum", "method": {"name": "r²SCAN, from the harmonic vibrations at Γ and the Born charges", "program": "dft", "known_error": "In our tests of r²SCAN on 200 measured infrared and Raman lines of 41 crystals, half of the frequencies were within 1.6% and nine in ten within 7%, soft ones worst, but no intensity was compared with a measurement."}, "notes": ["By symmetry, the optical modes are 2Ag + 2B1g + B2g + B3g, seen in Raman spectra alone; 3B1u + 4B2u + 4B3u, seen in infrared spectra alone; and Au, seen in neither.", "Only a few kinds of bond are examined in naming a mode's motion, so it may also stretch others.", "The lines are at their harmonic, transverse frequencies. Stability away from Γ wasn't calculated. Intensities are areas, averaged over directions and for a mole of the formula as it's written. A relative one has the largest as 100, and is null where symmetry forbids the line. Brackets give the direction of the field that is absorbed. Only the main shares of the kinetic energy are given.", "The remaining notes are on the crystal's structure and ground state.", "In our tests on compounds of Rh, Ir, Pd, Pt or Au with oxygen or a halogen, the gap in r²SCAN was typically 30 to 50% narrower than HSE06's, which may itself be too wide."], "structure": {"cell": {"a": 5.951, "b": 8.487, "c": 3.001}, "sites": [["Mg", "4e", 0.25, 0.25, 0], ["Pd", "2c", 0.5, 0, 0.5], ["O", "4g", 0.2777, 0, 0], ["O", "4j", 0, 0.2635, 0.5]], "relaxed_in": "r²SCAN", "starting_structure": "a guess, made by putting other elements into another crystal's structure, and relaxing or resizing it with learned potentials"}, "values": {"infrared_active_lines": 11, "strongest_line_cm-1": 539, "its_intensity_km_per_mol": 1283, "total_intensity_km_per_mol": 3645, "highest_polar_longitudinal_frequency_cm-1": 681, "lines": [{"frequency_cm-1": 169, "symmetry": "B3u (∥ a)", "relative_intensity": 2, "raman_active": false, "kinetic_energy": "Mg 69%, Pd 22%"}, {"frequency_cm-1": 228, "symmetry": "B1u (∥ c)", "relative_intensity": 8, "raman_active": false, "kinetic_energy": "Mg 57%, Pd 27%, O 16%"}, {"frequency_cm-1": 249, "symmetry": "Au", "relative_intensity": null, "raman_active": false, "kinetic_energy": "Mg 100%"}, {"frequency_cm-1": 303, "symmetry": "B2u (∥ b)", "relative_intensity": 3, "raman_active": false, "kinetic_energy": "Mg 76%, Pd 24%"}, {"frequency_cm-1": 323, "symmetry": "B3u (∥ a)", "relative_intensity": 11, "raman_active": false, "kinetic_energy": "Mg 82%"}, {"frequency_cm-1": 334, "symmetry": "B3g", "relative_intensity": null, "raman_active": true, "kinetic_energy": "O 100%", "motion": "stretches Mg–O"}, {"frequency_cm-1": 340, "symmetry": "B1g", "relative_intensity": null, "raman_active": true, "kinetic_energy": "O 100%", "motion": "stretches Mg–O"}, {"frequency_cm-1": 416, "symmetry": "B2u (∥ b)", "relative_intensity": 45, "raman_active": false, "kinetic_energy": "Mg 84%"}, {"frequency_cm-1": 430, "symmetry": "B3u (∥ a)", "relative_intensity": 38, "raman_active": false, "kinetic_energy": "O 74%, Mg 25%", "motion": "stretches Mg–O"}, {"frequency_cm-1": 433, "symmetry": "B1u (∥ c)", "relative_intensity": 29, "raman_active": false, "kinetic_energy": "O 78%, Mg 21%", "motion": "stretches Mg–O"}, {"frequency_cm-1": 495, "symmetry": "B2u (∥ b)", "relative_intensity": 7, "raman_active": false, "kinetic_energy": "O 89%", "motion": "stretches Mg–O"}, {"frequency_cm-1": 523, "symmetry": "B1g", "relative_intensity": null, "raman_active": true, "kinetic_energy": "O 100%", "motion": "stretches Mg–O"}, {"frequency_cm-1": 526, "symmetry": "Ag", "relative_intensity": null, "raman_active": true, "kinetic_energy": "O 100%", "motion": "stretches Pd–O"}, {"frequency_cm-1": 533, "symmetry": "B2g", "relative_intensity": null, "raman_active": true, "kinetic_energy": "O 100%", "motion": "stretches Pd–O"}, {"frequency_cm-1": 539, "symmetry": "B1u (∥ c)", "relative_intensity": 100, "raman_active": false, "kinetic_energy": "O 77%, Pd 23%", "motion": "stretches Pd–O"}, {"frequency_cm-1": 576, "symmetry": "Ag", "relative_intensity": null, "raman_active": true, "kinetic_energy": "O 100%", "motion": "stretches Pd–O"}, {"frequency_cm-1": 601, "symmetry": "B2u (∥ b)", "relative_intensity": 30, "raman_active": false, "kinetic_energy": "O 67%, Pd 23%", "motion": "stretches Pd–O"}, {"frequency_cm-1": 608, "symmetry": "B3u (∥ a)", "relative_intensity": 12, "raman_active": false, "kinetic_energy": "O 74%, Pd 24%", "motion": "stretches Pd–O"}]}, "ground_state": {"method": "r²SCAN", "program": "dft", "energy_above_hull_meV_per_atom": 0, "magnetic_order": "none"}, "notes_on_the_results": {"notes": ["The Born charges, as means over directions and each element's atoms, are 1.98 for Mg, 2.55 for Pd and −1.63 for O. A line's dipole needn't follow from the mean Born charges, since their principal values run from 0.89 to 3.07 for Mg, from 1.06 to 4.60 for Pd and from −2.87 to −0.86 for O."]}, "run_times": {"this_property": ["r²SCAN DFPT Γ-point phonons, permittivity and Born charges with their ground state (7 atoms, 224 k-points, further k-points of its own for the field's response): 25 s on 16 vCPUs (Intel Xeon)."]}}